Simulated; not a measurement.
{"material": "Fm-3m TbTe(100) on Fm-3m CaS(100)", "family": "metals on semiconductors and insulators", "design": {"substrate": "CaS", "film": "TbTe", "fit": 1}, "method": "One abrupt interface between two stoichiometric slabs in vacuum, at 0 K, with the film strained to the substrate. Indices are on the axes of each space group's standard setting. Each crystal was relaxed beforehand in r²SCAN+rVV10 in VASP. The learned potential PET-MAD ranked its faces and endings, and with D3 chose the arrangement, and but for magnetic metals and some other magnets set the film's thinning and inner displacements and each slab's far face, which DFT holds as they are. r²SCAN+rVV10 in our DFT code (PAW, 480 eV, dipole correction) relaxed up to 6 Å on each side of the interface, and the same atoms of each slab alone, for up to three pairs of endings. The values are those of the pair with the highest work of separation less the cost of its two cuts, which is the potential's less what the bare slabs gain in DFT. Band edges are those of the unstrained bulk crystals in HSE06, plus any spin–orbit shift from r²SCAN in VASP, lined up by the atoms' potentials in each slab's middle, and followed to the interface along any field there.", "check_against_measurements": {"summary": "The barriers were compared with published measurements on 249 pairs, whatever face was measured and with a pair's two barriers related by its measured gap, and were 0.45 eV off for electrons and 0.53 for holes (root mean square), with the largest misses on wide gaps. Their differences between two substrates under one metal beat predicting none, though for electrons only narrowly without the gaps of over 5 eV, but those between two metals on one substrate didn't: they were 0.44 eV off against 0.38, though 70% of those measured at 0.2 eV or more had the right sign. The works were compared with those of 62 pairs, mostly from liquid drops on ceramics or glass and then raised by 28% (the median by which the solid metals' calculated surface energies exceed their liquids' measured surface tensions), and were 0.76 J/m² too high on average, most of all on nitrides, SiC and diamond, and their differences were worse than predicting none (1.04 against 0.54 J/m²). The dipole is unchecked. Where two metals' barriers were calculated to differ by 0.65 eV or more, the measured difference was typically a third of that, so a ranking of metals is the calculation's, and may not hold in real contacts. The 25 electron barriers that were calculated at 0.6 eV or less, with 1.5 eV or more for holes, were 0.5 eV too low on average. About a fifth of the library was added after this comparison: most of its magnets, ordered alloys and semimetals, every crystal of over 24 atoms, and those with Pr, Nd or a noble gas. Eleven electron barriers with those metals, seven of them Cr's, were then 0.77 eV off, or 0.43 without Cr on BN, which was 2.2 eV too low. Three more were stopped unfinished.", "properties": {"electron barrier": {"bar": "missed, with an error in a change of substrate of 0.63 eV, against a bar of 0.40 and 1.31 for predicting no change", "least_change_taken_as_resolved": "0.65 eV"}, "hole barrier": {"bar": "missed, with an error in a change of substrate of 0.80 eV, against a bar of 0.40 and 1.71 for predicting no change", "least_change_taken_as_resolved": "0.8 eV"}}, "failed": {"a barrier's change between two metals on one substrate": "an error of 0.44 eV, against a bar of 0.40 and 0.38 for predicting no change", "work of separation": "an error in a change of 1.04 J/m², against a bar of 0.45 and 0.54 for predicting no change"}}, "known_limit": "Against measurements of liquid metals on crystals with a gap, this method's works of separation did worse than predicting no change. They are those of ideal, clean faces, and can be many times the measured ones, above all on diamond, SiC and nitrides. Where our DFT code holds a lanthanide's 4f shell in the core, it uses pslibrary's PAW files with an added f projector. That projector was set by agreement with VASP, so a repeat in VASP isn't wholly independent. Our DFT code often warns that a k-mesh, which is shifted off Γ, lacks the crystal's symmetry. For 107 bulk crystals with that warning, the HSE06 gaps were within 0.1 eV of VASP's. Its effect on the slabs is untested.", "warnings": ["The 4f electrons of Tb are held in the core, as for a trivalent atom, by pslibrary's PAW files with an added f projector that was set by agreement with VASP.", "Nothing tests how far the two crystals would react in time, or whether this interface could be grown. Other faces, endings or oxygen contents can give very different values."], "caution": "Some of these results are doubtful; see the notes after them.", "substrate": {"formula": "CaS", "space_group": "Fm-3m", "lattice_lengths_A": [5.684, 5.684, 5.684], "face": "(100)", "cells_in_the_ending": 1, "outer_planes_before_relaxing": "CaS, CaS at 2.8 Å", "on_the_relaxed_bare_face": "each element's outermost atom lies at a depth of 0.0 Å for S and 0.1 Å for Ca", "hse06_gap_eV": 3.4, "r2scan_rvv10_gap_without_spin_orbit_coupling_eV": 2.75, "spin_orbit_coupling_included": false, "bare_ionisation_energy_eV": 5.33, "bare_electron_affinity_eV": 1.94}, "film": {"formula": "TbTe", "space_group": "Fm-3m", "lattice_lengths_A": [6.145, 6.145, 6.145], "face": "(100)", "cells_in_the_ending": 1, "outer_planes_before_relaxing": "TbTe, TbTe at 3.1 Å", "on_the_relaxed_bare_face": "each element's outermost atom lies at a depth of 0.0 Å for Te and 0.5 Å for Tb", "note": "The lattice lengths are the unstrained crystal's, and the bare levels the strained film's.", "bare_work_function_eV": 2.99}, "fit": "4 cells of TbTe(100) on 5 of CaS(100), with [01-1] along [01-3], in 80.8 Å² and 102 atoms; the film is strained by +3.4% and +3.4% in the plane and −0.8% along its normal", "values": {"electron_barrier_eV": 0.47, "hole_barrier_eV": 2.93, "work_of_separation_J_per_m2": 0.45, "shortest_distance_across_A": 3.09, "interface_dipole_eV": 0.58}, "standard_errors": {}, "definitions": {"electron_barrier_eV": "The substrate's conduction edge less the Fermi level.", "hole_barrier_eV": "The Fermi level less the substrate's valence edge.", "work_of_separation_J_per_m2": "The energy to part the interface into two relaxed slabs, with the film still strained.", "shortest_distance_across_A": "The shortest distance between an atom of the substrate and one of the film.", "interface_dipole_eV": "How far joining raises the film's levels against the substrate's, from where a common vacuum level puts them."}, "search": ["the learned potential PET-MAD, with D3's dispersion, relaxed 32 placings, and has a work of separation of 0.42 J/m² for this one", "CaS ends, before relaxing and in one cell of its face, in CaS, CaS at 2.8 Å", "TbTe ends, before relaxing and in one cell of its face, in TbTe, TbTe at 3.1 Å", "the potential has no spin, and was given Y in place of Tb"], "other_endings": [], "bonding": "shortest distance across 3.09 Å (Tb–S, the film's atom first); contacts within 1.17 times their covalent radii and 0.7 Å of both atoms' shortest: Tb–S 2.5 per nm² at 3.09–3.11 Å, Te–Ca 2.5 per nm² at 3.29–3.30 Å, Tb–Ca 2.5 per nm² at 3.92 Å", "structure": {"cell_A": [[4.019, 8.039, 0.0], [-8.039, 4.019, 0.0], [0.0, 0.0, 43.2]], "symbols": "Ca S Ca S Ca S Ca S Ca S Ca S Ca S Ca S Ca S Ca S Ca S Ca S Ca S Ca S Ca S Ca S Ca S Ca S Ca S Ca S Ca S Ca S Ca S Ca S Ca S Ca S Ca S Ca S Ca S Ca S Ca S Ca S Ca S Ca S Ca S Tb Te Tb Te Tb Te Tb Te Tb Te Tb Te Tb Te Tb Te Tb Te Tb Te Tb Te Tb Te Tb Te Tb Te Tb Te Tb Te", "substrate_atoms": 70, "positions_from_the_learned_potential_A": [[-4.02, 4.02, 6.8], [-2.01, 6.03, 6.72], [-2.01, 6.03, 9.56], [-4.02, 4.02, 9.6], [-4.02, 4.02, 12.42], [-2.01, 6.03, 12.42], [-2.01, 6.03, 15.26], [-4.02, 4.02, 15.26], [-4.02, 4.02, 18.1], [-2.01, 6.03, 18.1], [-2.01, 6.05, 20.9], [-3.99, 3.99, 20.93], [-3.98, 4.06, 23.66], [-2.03, 6.08, 23.65], [-4.02, 8.04, 6.8], [-2.01, 10.05, 6.72], [-2.01, 10.05, 9.56], [-4.02, 8.04, 9.6], [-4.02, 8.04, 12.42], [-2.01, 10.05, 12.42], [-2.01, 10.05, 15.26], [-4.02, 8.04, 15.26], [-4.02, 8.04, 18.1], [-2.01, 10.05, 18.1], [-2.01, 10.05, 20.94], [-4.06, 8.07, 20.93], [-4.07, 7.99, 23.67], [-2.01, 10.05, 23.77], [-4.02, 12.06, 6.8], [-6.03, 6.03, 6.72], [-6.03, 6.03, 9.56], [-4.02, 12.06, 9.6], [0.0, 0.0, 12.42], [-6.03, 6.03, 12.42], [-6.03, 6.03, 15.26], [0.0, 0.0, 15.26], [0.0, 0.0, 18.1], [-6.03, 6.03, 18.1], [-6.04, 6.01, 20.9], [3.97, 8.02, 20.99], [-3.96, 12.02, 23.81], [-6.01, 5.98, 23.65], [0.0, 4.02, 6.8], [2.01, 6.03, 6.72], [2.01, 6.03, 9.56], [0.0, 4.02, 9.6], [0.0, 4.02, 12.42], [2.01, 6.03, 12.42], [2.01, 6.03, 15.26], [0.0, 4.02, 15.26], [0.0, 4.02, 18.1], [2.01, 6.03, 18.1], [1.98, 6.03, 20.91], [-0.0, 4.02, 20.98], [-0.0, 4.02, 23.77], [1.9, 6.02, 24.19], [0.0, 8.04, 6.8], [-2.01, 2.01, 6.72], [-2.01, 2.01, 9.56], [0.0, 8.04, 9.6], [0.0, 8.04, 12.42], [-2.01, 2.01, 12.42], [-2.01, 2.01, 15.26], [0.0, 8.04, 15.26], [0.0, 8.04, 18.1], [-2.01, 2.01, 18.1], [-1.98, 2.0, 20.92], [0.04, 8.06, 21.0], [-0.07, 8.08, 23.81], [-1.91, 2.02, 24.18], [-4.06, 11.08, 36.0], [0.96, 6.05, 36.48], [0.98, 6.07, 33.35], [-4.04, 11.1, 33.1], [-4.14, 10.75, 30.05], [0.82, 6.14, 30.16], [1.46, 5.97, 27.08], [-3.84, 11.31, 27.03], [-6.07, 7.06, 36.0], [-1.05, 2.03, 36.48], [-1.03, 2.05, 33.35], [-6.05, 7.08, 33.1], [-5.85, 7.37, 30.07], [-0.83, 1.93, 30.16], [-1.46, 2.1, 27.09], [-6.06, 6.96, 27.03], [-0.04, 9.07, 36.0], [-3.06, 8.06, 36.48], [-3.04, 8.08, 33.35], [-0.03, 9.09, 33.1], [0.11, 9.36, 30.05], [-2.79, 7.93, 30.37], [-3.2, 8.15, 27.52], [-0.19, 8.8, 27.03], [-2.05, 5.05, 36.0], [-5.07, 4.04, 36.48], [-5.05, 4.06, 33.35], [-2.04, 5.07, 33.1], [-2.2, 4.71, 30.07], [-5.26, 4.15, 30.37], [-4.85, 3.94, 27.51], [-1.99, 5.13, 27.04]], "relaxed_positions_A": [[-4.02, 4.02, 6.8], [-2.01, 6.03, 6.72], [-2.01, 6.03, 9.56], [-4.02, 4.02, 9.6], [-4.02, 4.02, 12.42], [-2.01, 6.03, 12.42], [-2.01, 6.03, 15.26], [-4.02, 4.02, 15.26], [-4.02, 4.02, 18.1], [-2.01, 6.03, 18.1], [-2.0, 6.05, 20.91], [-3.99, 3.99, 20.92], [-3.96, 4.05, 23.68], [-2.03, 6.09, 23.63], [-4.02, 8.04, 6.8], [-2.01, 10.05, 6.72], [-2.01, 10.05, 9.56], [-4.02, 8.04, 9.6], [-4.02, 8.04, 12.42], [-2.01, 10.05, 12.42], [-2.01, 10.05, 15.26], [-4.02, 8.04, 15.26], [-4.02, 8.04, 18.1], [-2.01, 10.05, 18.1], [-2.01, 10.05, 20.95], [-4.05, 8.07, 20.92], [-4.08, 8.0, 23.68], [-2.01, 10.05, 23.75], [-4.02, 12.06, 6.8], [-6.03, 6.03, 6.72], [-6.03, 6.03, 9.56], [-4.02, 12.06, 9.6], [0.0, 0.0, 12.42], [-6.03, 6.03, 12.42], [-6.03, 6.03, 15.26], [0.0, 0.0, 15.26], [0.0, 0.0, 18.1], [-6.03, 6.03, 18.1], [-6.04, 6.01, 20.91], [3.99, 8.02, 20.97], [-3.97, 12.02, 23.82], [-6.01, 5.97, 23.64], [0.0, 4.02, 6.8], [2.01, 6.03, 6.72], [2.01, 6.03, 9.56], [0.0, 4.02, 9.6], [0.0, 4.02, 12.42], [2.01, 6.03, 12.42], [2.01, 6.03, 15.26], [0.0, 4.02, 15.26], [0.0, 4.02, 18.1], [2.01, 6.03, 18.1], [1.98, 6.04, 20.97], [-0.0, 4.02, 20.95], [0.0, 4.02, 23.77], [1.9, 6.03, 24.07], [0.0, 8.04, 6.8], [-2.01, 2.01, 6.72], [-2.01, 2.01, 9.56], [0.0, 8.04, 9.6], [0.0, 8.04, 12.42], [-2.01, 2.01, 12.42], [-2.01, 2.01, 15.26], [0.0, 8.04, 15.26], [0.0, 8.04, 18.1], [-2.01, 2.01, 18.1], [-1.98, 2.0, 20.97], [0.03, 8.06, 20.97], [-0.06, 8.08, 23.82], [-1.9, 2.02, 24.07], [-4.03, 11.04, 36.0], [1.0, 6.01, 36.48], [1.01, 6.03, 33.36], [-4.01, 11.06, 33.11], [-4.03, 10.89, 30.05], [0.91, 6.1, 30.17], [1.3, 5.95, 27.11], [-3.91, 11.22, 27.01], [-6.04, 7.02, 36.0], [-1.01, 1.99, 36.48], [-1.0, 2.01, 33.36], [-6.02, 7.04, 33.11], [-5.9, 7.2, 30.04], [-0.92, 1.97, 30.17], [-1.32, 2.11, 27.11], [-6.05, 6.97, 27.0], [-0.01, 9.03, 36.0], [-3.02, 8.02, 36.48], [-3.01, 8.04, 33.36], [0.01, 9.05, 33.11], [0.0, 9.23, 30.05], [-2.88, 7.97, 30.36], [-3.12, 8.14, 27.49], [-0.12, 8.9, 27.01], [-2.02, 5.01, 36.0], [-5.03, 4.0, 36.48], [-5.02, 4.02, 33.36], [-2.0, 5.03, 33.11], [-2.15, 4.89, 30.05], [-5.16, 4.12, 30.36], [-4.93, 3.95, 27.48], [-2.0, 5.11, 27.01]], "largest_force_eV_per_A": 0.065}, "notes_on_the_results": {"warnings": ["In the joined cell, through much of the slab of TbTe, some distances between neighbours have changed by about 0.3 Å beyond any strain, so it may no longer have the structure that is named."]}, "run_times": ["structure search with the learned potential PET-MAD and D3 (102 atoms): 171 s on 16 vCPUs (Intel Xeon).", "r²SCAN+rVV10 potentials and edges of a bulk crystal in our DFT code (2 atoms): 4 s on 16 vCPUs (AMD EPYC).", "HSE06 band edges of a bulk crystal in our DFT code (2 atoms): 10 s on 16 vCPUs (Intel Xeon).", "r²SCAN+rVV10 relaxation of a slab in our DFT code, 3 runs (32 to 102 atoms): 56 to 460 s each on 16 vCPUs (Intel Xeon).", "r²SCAN+rVV10 single point of a slab in our DFT code, 3 runs (32 to 102 atoms): 67 to 535 s each on 16 vCPUs (AMD EPYC, Intel Xeon)."]}